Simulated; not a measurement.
{"subject": "a clean grain boundary", "material": "ZrN (rock salt)", "boundary": "Σ59 (553)[1-10] symmetric tilt boundary", "method": "Plane-wave PAW DFT in our DFT code, at 0 K, without vibrations or spin–orbit coupling. The cell is a periodic bicrystal of 80 atoms, with two equivalent boundaries about 13 Å apart. r²SCAN relaxed its atoms (to 0.01 eV/Å, from a shaken start in place of the program's test for saddles) and its third vector, with the other two held at r²SCAN's bulk lattice. The boundary's energy is the bicrystal's excess over the perfect crystal, on the same k-points in the plane. The work of separation is the energy to part one boundary into two faces in 2 times its repeat, so it has no plastic work and no larger reconstruction. The faces are as the cut leaves them, and may keep part of the boundary. They may also be rough, or rebuild within that repeat as they relax. r²SCAN relaxed the faces on a coarser mesh, and their energy is on one as fine as the bicrystal's. Wherever its k-points in the plane aren't the bicrystal's, the work counts from a further single point of the bicrystal on them. The values in PBEsol and RPBE are single points on r²SCAN's structures, scaled evenly to each method's own bulk volume. The bicrystal's mesh has 78 k-points, a Gaussian smearing of 0.15 eV is extrapolated to none, and the smooth cutoff's middle is 510 eV in r²SCAN, 480 eV in PBEsol and 480 eV in RPBE. The search for lower electronic states was on for these energies.", "search": "Potentials only proposed the structures. 3,400 trials, many with annealing, varied the grains' slide and the boundary's number of atoms, in repeats of up to 2 coincidence cells, at the crystal's own composition. Most ran on the learned potential NEP89, and the learned potential PET-MAD ranked the best. The first two searches, which were independent, did not end on the same energy. r²SCAN relaxed 4 candidates, and this is the lowest that ended soundly, or the simplest within 0.003 J/m² plus 0.7% of it. The cut is the weaker in r²SCAN of the two weakest that the potential found in 723 trials, in the boundary's own repeat and a larger one. It tried flat and wavy cuts, and others from annealing which side each atom goes to, on a fitted count of broken bonds.", "lab_check": "Our energies of conducting compounds' boundaries have no lab check, as we found no usable measurement.", "our_tests": "These are of samples from all our crystals. Of 62 boundaries searched again, about three times as long and from other seeds, 4 fell by 3 to 5% in energy and no other by over 1%. In 30, grains 1.7 times as thick changed the energy by 1.3% on average (at most 6.5%), and the excess volume by 0.03 Å (10% of its mean). Relaxing 13 again, with no symmetry and the program's own tolerances and test for saddles, left 12 within 0.5%, while one grain of the other transformed. On six, VASP's r²SCAN was within 3% of our DFT code's in the work of separation, and in the energy within 4%, or 0.003 J/m² for a twin of 0.02.", "doubts": ["Its work of separation is an upper bound, as a larger repeat or a further search may find a weaker cut."], "geometry": {"relation": "The upper grain is the lower one turned by 180° about the boundary's normal.", "disorientation_deg": 46.0, "lower_grain's_directions": {"x": "[1-10]", "y": "[3 3 -10]"}, "r²SCAN_lattice_constants_A": [4.586, 4.586, 4.586], "in_series": ["symmetric tilt about [1-10], at 134.0° (the tilt angle, which is 0° on (001))"]}, "boundary_energy_J_m2": {"r²SCAN": 2.189, "PBEsol": 2.45, "RPBE": 1.98}, "work_of_separation_J_m2": {"r²SCAN": 3.17, "PBEsol": 3.38, "RPBE": 2.43}, "agreement": "The methods agree on the sign of the boundary's energy, and span 21% of r²SCAN's value. The methods agree on the sign of the work of separation, and span 30% of r²SCAN's value.", "r²SCAN_plain_faces": {"about": "r²SCAN relaxed the perfect crystal's slab, 14 Å thick or more and in its smallest repeat, at the flat cut on this plane that the potential found weakest. Where the grains' planes differ, it's the mean of their two slabs. The work to those faces is the work of that cleaving less the boundary's energy.", "work_of_cleaving_the_perfect_crystal_J_m2": 5.22, "work_of_separation_to_those_faces_J_m2": 3.03}, "r²SCAN_form": {"about": "A bond joins unlike atoms within 2.87 Å, so any between like atoms go uncounted. An atom is disturbed if its nearest shells, of twelve or more atoms, lie, as a root mean square, over a tenth of the shortest bond from their places in either grain. A hole's radius is the distance from its middle to the nearest nucleus. Counts are for one boundary.", "excess_volume_A3_per_A2": 0.68, "repeat_in_coincidence_cells": 1, "repeat's_area_A2": 40.4, "the_boundary's_plane_is": "no mirror or glide plane", "disturbed_atoms_per_nm2": 57.0, "net_bonds_missing_per_nm2": 14.9, "bonds_cut_in_separation_per_nm2": 21.0, "shortest_distances_A": {"bicrystal": {"N–N": 2.6, "N–Zr": 2.1, "Zr–Zr": 2.93}, "bulk": {"N–N": 3.24, "N–Zr": 2.29, "Zr–Zr": 3.24}}, "roomiest_hole's_radius_A": {"bicrystal": 2.37, "bulk": 1.99}}, "r²SCAN_sites": {"about": "The 12 most disturbed of the boundary's unlike sites, and then the bulk's.", "columns": ["element", "height_over_the_boundary_A", "in_each_repeat", "bonds", "shortest_bond_A", "mean_bond_A", "voronoi_volume_A3", "bader_charge_e"], "rows": [["N", 0.68, 1, 5, 2.22, 2.25, 13.8, -1.86], ["Zr", -1.78, 1, 6, 2.2, 2.34, 13.1, 1.8], ["Zr", 1.75, 1, 5, 2.28, 2.32, 15.5, 1.65], ["Zr", -1.26, 1, 5, 2.21, 2.29, 14.8, 1.73], ["N", -0.34, 1, 5, 2.18, 2.2, 12.0, -1.79], ["Zr", -2.16, 1, 5, 2.17, 2.36, 15.7, 1.58], ["N", -1.75, 1, 4, 2.1, 2.15, 15.5, -1.73], ["N", 1.8, 1, 4, 2.12, 2.18, 14.6, -1.75], ["Zr", 2.35, 1, 5, 2.12, 2.29, 14.7, 1.7], ["N", -0.46, 1, 6, 2.29, 2.35, 13.2, -1.96], ["Zr", -0.72, 1, 5, 2.1, 2.23, 14.2, 1.88], ["Zr", 0.83, 1, 6, 2.18, 2.23, 11.2, 2.04], ["Zr", "bulk", null, 6, 2.29, 2.29, 12.1, 1.98], ["N", "bulk", null, 6, 2.29, 2.29, 12.1, -1.98]]}, "r²SCAN_other_forms": [{"repeat_in_coincidence_cells": 1, "boundary_energy_J_m2": 2.204, "excess_volume_A3_per_A2": 0.52}, {"repeat_in_coincidence_cells": 2, "boundary_energy_J_m2": 2.221, "excess_volume_A3_per_A2": 0.48}], "r²SCAN_structure": {"about": "The relaxed bicrystal, in Cartesian Å. One boundary lies at z = 12.62, and the other at about 0.", "cell": [[3.243, 0.0, 0.0], [1.621, 12.454, 0.0], [0.0, 0.0, 25.237]], "atoms": ["N 2.43 1.81 0.68", "Zr 2.43 7.42 0.83", "Zr 4.05 10.15 1.07", "Zr 0.81 0.62 1.75", "N 2.43 5.40 1.80", "N 4.05 8.16 2.20", "Zr 2.43 3.34 2.35", "N 2.43 10.88 2.58", "Zr 0.81 5.99 3.11", "N 2.43 1.14 3.36", "Zr 2.43 8.81 3.63", "N 0.81 3.91 3.92", "Zr 4.05 11.51 4.08", "N 2.43 6.69 4.57", "Zr 0.81 1.81 4.79", "N 4.05 9.43 5.11", "Zr 2.43 4.53 5.44", "N 2.43 12.16 5.66", "Zr 4.05 7.30 6.03", "N 2.43 2.42 6.32", "Zr 2.43 10.06 6.55", "N 0.81 5.18 6.95", "Zr 2.43 0.35 7.19", "N 2.43 7.94 7.51", "Zr 0.81 3.04 7.85", "N 4.05 10.68 8.03", "Zr 2.43 5.81 8.43", "N 0.81 0.98 8.74", "Zr 4.05 8.61 8.99", "N 2.43 3.68 9.30", "Zr 2.43 11.35 9.54", "N 4.05 6.51 9.76", "Zr 2.43 1.56 10.46", "N 2.43 9.25 10.47", "Zr 0.81 4.25 10.84", "N 4.05 11.88 10.87", "Zr 2.43 7.10 11.36", "Zr 4.05 10.05 11.90", "N 2.43 3.13 12.16", "N 0.81 5.91 12.28", "N 2.43 10.64 13.30", "Zr 2.43 5.04 13.45", "Zr 0.81 2.30 13.69", "Zr 4.05 11.83 14.37", "N 2.43 7.06 14.42", "N 0.81 4.29 14.82", "Zr 2.43 9.11 14.96", "N 2.43 1.58 15.20", "Zr 4.05 6.46 15.73", "N 2.43 11.31 15.98", "Zr 2.43 3.64 16.25", "N 4.05 8.54 16.54", "Zr 0.81 0.95 16.70", "N 2.43 5.77 17.19", "Zr 4.05 10.64 17.41", "N 0.81 3.03 17.72", "Zr 2.43 7.93 18.06", "N 2.43 0.29 18.28", "Zr 0.81 5.15 18.65", "N 2.43 10.03 18.94", "Zr 2.43 2.39 19.17", "N 4.05 7.28 19.56", "Zr 2.43 12.11 19.81", "N 2.43 4.51 20.13", "Zr 4.05 9.42 20.47", "N 0.81 1.77 20.65", "Zr 2.43 6.64 21.05", "N 4.05 11.48 21.35", "Zr 0.81 3.85 21.61", "N 2.43 8.77 21.92", "Zr 2.43 1.10 22.16", "N 0.81 5.94 22.38", "Zr 2.43 10.90 23.07", "N 2.43 3.20 23.09", "Zr 4.05 8.21 23.46", "N 0.81 0.57 23.48", "Zr 2.43 5.36 23.98", "Zr 0.81 2.40 24.52", "N 2.43 9.32 24.78", "N 4.05 6.55 24.90"]}, "notes_on_the_results": {"doubts": ["In r²SCAN, PBEsol and RPBE the cleaved cell is spin-polarised."]}, "run_times": ["search for the boundary's low forms, on the learned potential NEP89 (in LAMMPS) and the learned potential PET-MAD, 4 runs: 319 to 1,220 s each on 16 vCPUs (AMD EPYC, Intel Xeon).", "r²SCAN relaxation of the bulk, in our DFT code (2 atoms): 17 s on 16 vCPUs (AMD EPYC).", "r²SCAN relaxation of one form of the boundary, with single points of it and of the perfect crystal, in our DFT code, 3 runs (76 to 84 atoms): 360 to 651 s each on 16 vCPUs (AMD EPYC 9755, Intel Xeon).", "r²SCAN relaxation of one form of the boundary, with single points of it and of the perfect crystal, in our DFT code (160 atoms): 855 s on 32 vCPUs (Intel Xeon).", "r²SCAN single points of the bicrystal and the perfect crystal, in our DFT code (80 atoms): 2,727 s on 16 vCPUs (Intel Xeon).", "search for the weakest cut, on the learned potential PET-MAD, 2 runs (80 to 160 atoms): 71 to 158 s each on 16 vCPUs (AMD EPYC, Intel Xeon).", "r²SCAN relaxation and single point of the cleaved cell, in our DFT code, 2 runs (80 atoms): 1,999 to 5,302 s each on 16 vCPUs (AMD EPYC).", "search for the weakest cut, by annealing on broken bonds and then on the learned potential PET-MAD, 2 runs (80 to 160 atoms): 188 to 589 s each on 16 vCPUs (AMD EPYC).", "r²SCAN relaxation and single point of the cleaved cell, in our DFT code, 3 runs (48 to 160 atoms): 84 to 583 s each on one H100.", "r²SCAN single point of the bicrystal, on the k-points of its wider cleaved cell, in our DFT code (80 atoms): 48 s on one H100.", "PBEsol relaxation of the bulk, in our DFT code (2 atoms): 16 s on 16 vCPUs (AMD EPYC).", "PBEsol single points of the bicrystal and the perfect crystal, in our DFT code (80 atoms): 26 s on one H100.", "PBEsol single point of the cleaved cell, in our DFT code (160 atoms): 75 s on one H100.", "PBEsol single point of the bicrystal, on the k-points of its wider cleaved cell, in our DFT code (80 atoms): 19 s on one H100.", "RPBE relaxation of the bulk, in our DFT code (2 atoms): 15 s on 16 vCPUs (AMD EPYC).", "RPBE single points of the bicrystal and the perfect crystal, in our DFT code (80 atoms): 24 s on one H100.", "RPBE single point of the cleaved cell, in our DFT code (160 atoms): 71 s on one H100.", "RPBE single point of the bicrystal, on the k-points of its wider cleaved cell, in our DFT code (80 atoms): 30 s on one H100.", "r²SCAN single points of the bicrystal and the perfect crystal, in our DFT code, 2 runs (76 to 160 atoms): 46 to 91 s each on one H100.", "search for the perfect crystal's weakest flat cut, on the learned potential PET-MAD (48 atoms): 27 s on 8 vCPUs (AMD EPYC)."]}